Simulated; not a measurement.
{"material": "C2/c Ta₂O₅(100) on Pna2₁ MgSiN₂(010)", "family": "junctions of semiconductors and insulators", "design": {"substrate": "MgSiN2", "film": "Ta2O5", "fit": 1}, "method": "One abrupt interface between two stoichiometric slabs in vacuum, at 0 K, with the film strained to the substrate. Indices are on the axes of each space group's standard setting. Each crystal was relaxed beforehand in r²SCAN+rVV10 in VASP. The learned potential PET-MAD ranked its faces and endings, and with D3 chose the arrangement, and but for magnetic metals and some other magnets set the film's thinning and inner displacements and each slab's far face, which DFT holds as they are. r²SCAN+rVV10 in our DFT code (PAW, 480 eV, dipole correction) relaxed up to 6 Å on each side of the interface, and the same atoms of each slab alone, for up to three pairs of endings. The values are those of the pair with the highest work of separation less the cost of its two cuts, which is the potential's less what the bare slabs gain in DFT. Band edges are those of the unstrained bulk crystals in HSE06, plus any spin–orbit shift from r²SCAN in VASP, lined up by the atoms' potentials in each slab's middle, and followed to the interface along any field there.", "check_against_measurements": {"summary": "The valence offsets were compared with published measurements on 103 pairs, whatever face was measured, and the conduction offsets on 40, many of them derived from measured gaps. They were 0.91 and 0.93 eV off (root mean square). Half of the valence offsets were within 0.38 eV, but 19 missed by over 1 eV, and the worst by 3.9 eV. Sorted afterwards, those with a face that is said to be made neutral by a partly filled plane, or with a warning of a field, did no better than predicting no change, and those with a gap of over 6 eV were about 1.2 eV off. The work and the dipole are unchecked. About a fifth of the library was added after this comparison: most of its magnets, ordered alloys and semimetals, every crystal of over 24 atoms, and those with Pr, Nd or a noble gas.", "properties": {"valence offset": {"bar": "missed, with a mean error in a change of 0.92 eV, against a bar of 0.35 and 1.76 for predicting no change", "least_change_taken_as_resolved": "0.95 eV"}, "conduction offset": {"bar": "missed, with a mean error in a change of 0.70 eV, against a bar of 0.35 and 1.42 for predicting no change", "least_change_taken_as_resolved": "0.95 eV"}}}, "known_limit": "Our DFT code often warns that a k-mesh, which is shifted off Γ, lacks the crystal's symmetry. For 107 bulk crystals with that warning, the HSE06 gaps were within 0.1 eV of VASP's. Its effect on the slabs is untested.", "warnings": ["This is the B form of Ta₂O₅, which is made under pressure, and not the form of usual films.", "Nothing tests how far the two crystals would react in time, or whether this interface could be grown. Other faces, endings or oxygen contents can give very different values."], "substrate": {"formula": "MgSiN2", "space_group": "Pna2_1", "lattice_lengths_A": [5.261, 6.445, 4.974], "face": "(010)", "cells_in_the_ending": 1, "outer_planes_before_relaxing": "MgSiN, N at 0.4 Å, MgSiN at 1.7 Å, N at 2.0 Å", "on_the_relaxed_bare_face": "each element's outermost atom lies at a depth of 0.0 Å for N, 0.2 Å for Mg and 0.5 Å for Si", "hse06_gap_eV": 5.59, "r2scan_rvv10_gap_without_spin_orbit_coupling_eV": 4.77, "spin_orbit_coupling_included": false, "bare_ionisation_energy_eV": 6.52, "bare_electron_affinity_eV": 0.94}, "film": {"formula": "Ta2O5", "space_group": "C2/c", "lattice_lengths_A": [12.798, 4.838, 5.511], "face": "(100)", "cells_in_the_ending": 1, "outer_planes_before_relaxing": "O₂, Ta₂ at 0.8 Å, O₂ at 1.2 Å, O₂ at 2.5 Å", "on_the_relaxed_bare_face": "each element's outermost atom lies at a depth of 0.0 Å for O and 0.8 Å for Ta", "note": "The lattice lengths are the unstrained crystal's, and the bare levels the strained film's.", "hse06_gap_eV": 4.69, "r2scan_rvv10_gap_without_spin_orbit_coupling_eV": 3.68, "spin_orbit_coupling_included": true, "bare_ionisation_energy_eV": 8.91, "bare_electron_affinity_eV": 4.22}, "fit": "1 cell of Ta₂O₅(100) on 1 of MgSiN₂(010), with [010] along [001], in 26.2 Å² and 90 atoms; the film is strained by +2.8% and −4.5% in the plane and +0.3% along its normal", "values": {"valence_offset_eV": -0.6, "conduction_offset_eV": -1.5, "work_of_separation_J_per_m2": 2.66, "shortest_distance_across_A": 1.7, "interface_dipole_eV": 1.78, "alignment": "staggered (type II), with the lower conduction edge in Ta₂O₅ and the higher valence edge in MgSiN₂"}, "standard_errors": {}, "definitions": {"valence_offset_eV": "The film's valence edge less the substrate's.", "conduction_offset_eV": "The film's conduction edge less the substrate's.", "work_of_separation_J_per_m2": "The energy to part the interface into two relaxed slabs, with the film still strained.", "shortest_distance_across_A": "The shortest distance between an atom of the substrate and one of the film.", "interface_dipole_eV": "How far joining raises the film's levels against the substrate's, from where a common vacuum level puts them."}, "search": ["the learned potential PET-MAD, with D3's dispersion, relaxed 32 placings of 2 pairs of endings, and has a work of separation of 2.61 J/m² for this one", "MgSiN₂ ends, before relaxing and in one cell of its face, in MgSiN, N at 0.4 Å, MgSiN at 1.7 Å, N at 2.0 Å", "Ta₂O₅ ends, before relaxing and in one cell of its face, in O₂, Ta₂ at 0.8 Å, O₂ at 1.2 Å, O₂ at 2.5 Å"], "other_endings": ["in the same DFT with MgSiN₂ ending in another arrangement of the same planes, which ranks 0.17 J/m² behind: valence offset −0.69 eV, conduction offset −1.59 eV, dipole +1.71 eV and work of separation 2.66 J/m², with a bare ionisation energy of 6.50 eV for MgSiN₂ and O–Si nearest across (its joined cell's furthest atom, of O, moved 0.34 Å)"], "bonding": "shortest distance across 1.70 Å (O–Si, the film's atom first); contacts within 1.17 times their covalent radii and 0.7 Å of both atoms' shortest: O–Si 3.8 per nm² at 1.70 Å, O–Mg 3.8 per nm² at 1.94 Å, Ta–N 7.6 per nm² at 2.04–2.31 Å", "structure": {"cell_A": [[4.974, 0.0, 0.0], [0.0, 5.261, 0.0], [0.0, 0.0, 50.4]], "symbols": "N Si Mg N N Mg Si N N Si Mg N N Mg Si N N Si Mg N N Mg Si N N Si Mg N N Mg Si N N Si Mg N N Mg Si N N Si Mg N N Mg Si N O O Ta Ta O O O O O O Ta Ta O O O O Ta Ta O O O O O O Ta Ta O O O O Ta Ta O O O O O O Ta Ta O O", "substrate_atoms": 48, "positions_from_the_learned_potential_A": [[2.89, 2.1, 6.82], [2.35, 0.65, 7.32], [4.92, 2.17, 6.98], [0.72, 0.27, 7.22], [3.2, 4.99, 8.45], [2.48, 3.12, 8.56], [4.93, 4.89, 8.62], [0.38, 3.2, 8.8], [0.38, 0.57, 10.04], [4.91, 2.27, 10.22], [2.49, 0.45, 10.28], [3.18, 2.39, 10.41], [0.7, 2.89, 11.65], [4.97, 4.82, 11.82], [2.42, 3.0, 11.84], [2.87, 4.69, 12.03], [2.87, 2.06, 13.25], [2.42, 0.37, 13.45], [4.97, 2.19, 13.46], [0.69, 0.26, 13.64], [3.18, 5.0, 14.87], [2.48, 3.07, 15.05], [4.91, 4.89, 15.06], [0.38, 3.2, 15.26], [0.38, 0.57, 16.48], [4.91, 2.26, 16.67], [2.48, 0.44, 16.68], [3.18, 2.37, 16.86], [0.69, 2.89, 18.09], [4.97, 4.82, 18.27], [2.42, 3.0, 18.29], [2.87, 4.69, 18.48], [2.87, 2.06, 19.7], [2.42, 0.37, 19.88], [0.01, 2.19, 19.93], [0.7, 0.25, 20.08], [3.18, 5.01, 21.29], [2.5, 3.1, 21.48], [4.9, 4.89, 21.5], [0.41, 3.21, 21.74], [0.33, 0.57, 22.88], [4.93, 2.24, 23.15], [2.46, 0.55, 23.06], [3.22, 2.43, 23.31], [0.76, 2.69, 24.63], [0.26, 4.84, 24.75], [2.44, 3.16, 24.63], [2.37, 4.85, 24.76], [4.12, 0.26, 43.58], [3.68, 2.9, 43.58], [0.06, 4.03, 42.79], [2.78, 1.4, 42.8], [1.19, 2.47, 42.9], [1.64, 5.1, 42.89], [3.32, 1.5, 40.98], [4.49, 4.13, 40.98], [1.76, 3.44, 39.62], [1.08, 0.81, 39.62], [2.69, 1.9, 39.24], [0.16, 4.53, 39.24], [3.53, 0.16, 38.43], [4.29, 2.79, 38.43], [1.8, 1.8, 37.31], [1.04, 4.43, 37.31], [2.63, 0.05, 36.49], [0.21, 2.68, 36.49], [3.63, 3.82, 36.11], [4.19, 1.19, 36.11], [0.93, 3.05, 34.76], [1.92, 0.42, 34.76], [4.2, 4.92, 33.41], [3.62, 2.29, 33.41], [0.21, 3.42, 33.02], [2.63, 0.79, 33.03], [1.04, 1.67, 32.21], [1.8, 4.3, 32.21], [4.29, 3.32, 31.09], [3.53, 0.69, 31.08], [0.17, 1.57, 30.3], [2.7, 4.2, 30.26], [1.1, 0.04, 29.88], [1.74, 2.67, 29.9], [3.36, 4.55, 28.52], [4.43, 2.01, 28.57], [1.74, 1.33, 27.11], [1.02, 3.94, 27.03], [2.66, 5.03, 26.77], [0.09, 2.31, 26.82], [3.38, 3.03, 26.04], [4.36, 0.57, 26.18]], "relaxed_positions_A": [[2.89, 2.1, 6.82], [2.35, 0.65, 7.32], [4.92, 2.17, 6.98], [0.72, 0.27, 7.22], [3.2, 4.99, 8.45], [2.48, 3.12, 8.56], [4.93, 4.89, 8.62], [0.38, 3.2, 8.8], [0.38, 0.57, 10.04], [4.91, 2.27, 10.22], [2.49, 0.45, 10.28], [3.18, 2.39, 10.41], [0.7, 2.89, 11.65], [4.97, 4.82, 11.82], [2.42, 3.0, 11.84], [2.87, 4.69, 12.03], [2.87, 2.06, 13.25], [2.42, 0.37, 13.45], [4.97, 2.19, 13.46], [0.69, 0.26, 13.64], [3.18, 5.0, 14.87], [2.48, 3.07, 15.05], [4.91, 4.89, 15.06], [0.38, 3.2, 15.26], [0.38, 0.57, 16.48], [4.91, 2.26, 16.67], [2.48, 0.44, 16.68], [3.18, 2.37, 16.86], [0.69, 2.89, 18.09], [4.97, 4.82, 18.27], [2.42, 3.0, 18.29], [2.87, 4.69, 18.48], [2.87, 2.06, 19.7], [2.42, 0.37, 19.88], [0.01, 2.19, 19.93], [0.69, 0.25, 20.08], [3.18, 5.01, 21.3], [2.5, 3.1, 21.49], [4.9, 4.89, 21.51], [0.41, 3.21, 21.76], [0.33, 0.57, 22.9], [4.94, 2.24, 23.17], [2.47, 0.54, 23.08], [3.22, 2.44, 23.33], [0.76, 2.69, 24.66], [0.27, 4.85, 24.77], [2.44, 3.15, 24.65], [2.36, 4.85, 24.79], [4.14, 0.24, 43.6], [3.7, 2.87, 43.6], [0.07, 4.0, 42.81], [2.79, 1.37, 42.82], [1.21, 2.44, 42.92], [1.65, 5.07, 42.91], [3.34, 1.48, 41.0], [4.51, 4.1, 41.0], [1.77, 3.41, 39.64], [1.1, 0.78, 39.64], [2.7, 1.87, 39.26], [0.17, 4.5, 39.26], [3.54, 0.13, 38.45], [4.3, 2.76, 38.45], [1.81, 1.77, 37.33], [1.05, 4.4, 37.33], [2.64, 0.02, 36.51], [0.23, 2.65, 36.51], [3.64, 3.79, 36.13], [4.21, 1.16, 36.13], [0.94, 3.02, 34.78], [1.93, 0.39, 34.78], [4.21, 4.89, 33.43], [3.63, 2.26, 33.43], [0.23, 3.39, 33.04], [2.64, 0.76, 33.05], [1.05, 1.64, 32.23], [1.82, 4.27, 32.23], [4.31, 3.31, 31.11], [3.54, 0.68, 31.1], [0.18, 1.56, 30.31], [2.72, 4.19, 30.27], [1.13, 0.04, 29.9], [1.75, 2.67, 29.92], [3.39, 4.52, 28.54], [4.43, 1.98, 28.59], [1.74, 1.33, 27.11], [1.04, 3.94, 27.06], [2.67, 5.03, 26.8], [0.1, 2.31, 26.84], [3.38, 3.03, 26.07], [4.37, 0.57, 26.2]], "largest_force_eV_per_A": 0.018}, "run_times": ["structure search with the learned potential PET-MAD and D3 (90 atoms): 210 s on 16 vCPUs (AMD EPYC).", "r²SCAN+rVV10 potentials and edges of a bulk crystal in our DFT code, 2 runs (14 to 16 atoms): 6 to 9 s each on 16 vCPUs (AMD EPYC, Intel Xeon).", "HSE06 band edges of a bulk crystal in our DFT code, 2 runs (14 to 16 atoms): 10 to 16 s each on 16 vCPUs (AMD EPYC).", "r²SCAN+rVV10 relaxation of a slab in our DFT code, 5 runs (42 to 90 atoms): 35 to 259 s each on 16 vCPUs (AMD EPYC, Intel Xeon).", "r²SCAN+rVV10 single point of a slab in our DFT code, 5 runs (42 to 90 atoms): 14 to 40 s each on 16 vCPUs (AMD EPYC, Intel Xeon)."]}